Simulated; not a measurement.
{"formula": "Ta11W", "space_group": "Cmmm", "property": "orbital make-up of the electronic states", "method": {"name": "r²SCAN, with Löwdin's projections of the states", "program": "our DFT code", "known_error": "In our tests on 61 crystals, our DFT code and VASP agreed within 0.05 eV on a centre and 1 point on a share nine times in ten, but another choice of orbitals often changes a share by 10 to 60% of itself, and typically moves a centre by 0.1 eV, or by 0.3 for an early metal's d and 0.7 for a metal's p."}, "notes": ["Our DFT code projects the states on free atoms' orbitals, made orthogonal by Löwdin's method, and our own script averages over energy, so counts and shares are approximate.", "A shell's centre is the mean energy of the middle 80% of its filled states, over all its element's atoms, and its marks are the means around their 10% and 90% points. Its count includes its share of the bonds, so a formally empty shell has one too.", "Energies are from the Fermi level, and states are counted down to −17 eV. A shell may have gaps between its marks, so its centre is a mean and needn't be a level. Weight in a distant band can pull a mark far out, and the centre too.", "Densities of states are of both spins, and are converged to about 5%, except beside narrow peaks and in dips. Those at the Fermi level are averaged over about 0.1 eV, so beside a steep edge they take in its tail.", "The rest of the states lies in shells that aren't named, such as most elements' outer s, or in no orbital, as between the atoms. Most metals' empty p shells aren't projected on, so their neighbours' counts and shares take in part of that weight.", "These states are calculated without spin–orbit coupling, which would split Ta 5d and W 5d."], "values": {"filled_shells": {"Ta 5d": {"electrons_per_atom": 4.0, "centre_eV": -1.78, "lower_mark_eV": -3.9, "upper_mark_eV": -0.3}, "W 5d": {"electrons_per_atom": 5.0, "centre_eV": -1.96, "lower_mark_eV": -3.9, "upper_mark_eV": -0.5}}, "states_at_the_fermi_level_per_eV_per_atom": 1.15, "mean_states_per_eV_per_atom_in_ranges_from_the_fermi_level": {"−1.5 to 0 eV": 1.42, "−0.3 to 0 eV": 1.34, "0 to 0.3 eV": 1.02, "0 to 1.5 eV": 0.56}, "shares_at_the_fermi_level_percent": {"Ta 5d": 81, "W 5d": 4, "the rest": 15}, "states_at_the_fermi_level_per_eV_per_atom_of_its_element": {"Ta 5d": 1.01, "W 5d": 0.62}}, "structure": {"cell": {"a": 4.652, "b": 13.973, "c": 6.588}, "sites": [["Ta", "2a", 0, 0, 0], ["Ta", "4i", 0, 0.3329, 0], ["Ta", "4j", 0, 0.331, 0.5], ["Ta", "4l", 0, 0.5, 0.2558], ["Ta", "8n", 0, 0.1636, 0.2526], ["W", "2d", 0, 0, 0.5]], "relaxed_in": "r²SCAN", "starting_structure": "a guess, made by putting other elements into another crystal's structure, and relaxing or resizing it with learned potentials"}, "ground_state": {"method": "r²SCAN", "program": "our DFT code", "energy_above_hull_meV_per_atom": 14, "magnetic_order": "none"}, "notes_on_the_results": {"notes": ["Within 1.5 eV of the Fermi level the density of states, per eV and atom and averaged over about 0.1 eV, is highest (1.78) at the lower end of that range. Within 1.5 eV of the Fermi level it is lowest (0.25) at +1.35 eV."]}, "run_times": {"this_property": ["Our DFT code, r²SCAN single point with density of states (12 atoms, 384 k-points, 2,250-point k-mesh for the density of states): 42 s on 16 vCPUs (AMD EPYC)."]}}